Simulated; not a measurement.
{"series": "The size of Ni on a site of Al in crystals with a gap, at the charge -1", "what_changes": "the host", "about": "These values are gathered from the members' own records, and the series may have further members that aren't given here. A pair of members is compared in the methods that have both. The methods disagree on it if two put it in opposite orders, each by more than any stated margin, and it's otherwise too close to tell if one is within that margin. Signs are counted likewise. A percentage is null where the mean size is within the margin. Agreement between methods doesn't show that they're right.", "quantities": [{"quantity": "the relaxation volume with the Fermi level tied to the valence band's edge, in Å³", "methods_and_checks": ["Plane-wave PAW DFT, from supercells' stresses, with each method on its own lattice. Against measurements, and as a share of their mean size, HSE06 missed the volumes of 12 dopants in Si, Ge, GaAs and diamond by 20% on average, the pressure shifts of 16 levels in Si, Ge, GaAs and InP by 19%, and the traceless dipoles of 6 defects in Si and diamond by 26%, with every clear sign right. Most of those levels' shifts are largely the band's own. No other host was checked, and so no oxide or nitride."], "members": [{"member": "rhombohedral LaAlO3", "HSE06": 7.5, "DD-r²SCAN": 7.4, "r²SCAN": 7.0}, {"member": "wurtzite AlN", "HSE06": 3.9, "DD-r²SCAN": 4.0, "r²SCAN": 3.4}, {"member": "zinc-blende AlAs", "HSE06": -1.9, "DD-r²SCAN": -2.1, "r²SCAN": -3.8}, {"member": "α-Al2O3", "HSE06": 4.7, "DD-r²SCAN": 4.8, "r²SCAN": 4.5}], "agreement": {"margin": 0.7, "all methods": {"on_each_member's_sign": {"agree": 4, "disagree": 0}, "on_each_pair's_order": {"agree": 6, "disagree": 0}}, "DD-r²SCAN against HSE06": {"on_each_member's_sign": {"agree": 4, "disagree": 0}, "on_each_pair's_order": {"agree": 6, "disagree": 0}, "mean_difference": -0.025, "mean_absolute_difference_as_percent_of_the_mean_size": 2.8, "mean_absolute_difference_in_changes_between_members_as_percent_of_their_mean_size": 3.8}, "r²SCAN against HSE06": {"on_each_member's_sign": {"agree": 4, "disagree": 0}, "on_each_pair's_order": {"agree": 6, "disagree": 0}, "mean_difference": -0.775, "mean_absolute_difference_as_percent_of_the_mean_size": 17.2, "mean_absolute_difference_in_changes_between_members_as_percent_of_their_mean_size": 17.6}}}]}